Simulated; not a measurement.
{"formula": "Y9Mg4Pt", "space_group": "P6_3/mmc", "property": "Bader charges", "method": {"name": "r²SCAN, with Bader's analysis of the density", "program": "our DFT code", "known_error": "In our tests on over 100 crystals, our DFT code's and VASP's mean charges of an element differed by 0.01 e in the median, and by about 0.3 e at most, in perchlorates, where our DFT code's match a calculation with all the electrons."}, "notes": ["Sites are numbered by element in the order of the structure's list, and are given only where an element's atoms differ by 0.05 e or more.", "A Bader charge is not an oxidation state: in a salt it's usually smaller, and in an alloy it also counts how the atoms share the space.", "Our own script averages the atoms' charges, and gives any maximum of the density on a bond between two like atoms of a non-metal or metalloid to those atoms.", "Electrons between the atoms, as in an electride, count as an atom's unless the density has a maximum there.", "The values leave out spin–orbit coupling."], "caution": "The crystal's structure or ground state is in some doubt; see the notes after the results.", "values": {"mean_charges_e": {"Y": 0.74, "Mg": -0.9, "Pt": -3.08}, "charges_of_unlike_sites_e": {"Y1": 0.46, "Y2": 0.88, "Mg1": -1.47, "Mg2": -0.71}, "mean_basin_volumes_Å3": {"Y": 26.9, "Mg": 30.9, "Pt": 39.5}}, "structure": {"cell": {"a": 9.785, "c": 9.772}, "sites": [["Y", "6h", 0.5433, 0.0866, 0.25], ["Y", "12k", 0.2076, 0.4152, 0.0587], ["Mg", "2a", 0, 0, 0], ["Mg", "6h", 0.8925, 0.785, 0.25], ["Pt", "2c", "1/3", "2/3", 0.25]], "relaxed_in": "r²SCAN", "starting_structure": "a guess, made by putting other elements into another crystal's structure, and relaxing or resizing it with learned potentials"}, "ground_state": {"method": "r²SCAN", "program": "our DFT code", "energy_above_hull_meV_per_atom": 0, "magnetic_order": "ferromagnetic", "kind_of_order_is_decided_in_this_method": false}, "notes_on_the_results": {"notes": ["The remaining notes are on the crystal's structure and ground state.", "The magnetic order is undecided, since a rougher run with opposed spins, which are slight within the atomic spheres, ended near or below parallel spins and wasn't followed up. DFT often gives a metal weak moments that the real one lacks, so this one's may not be real."]}, "run_times": {"this_property": ["Our DFT code, r²SCAN single point with Bader charges (28 atoms, 5×5×5 k-mesh, spin-polarised): 67 s on 16 vCPUs (AMD EPYC)."]}}